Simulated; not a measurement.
{"formula": "Sc8PtAu2", "space_group": "C2/m", "property": "magnetic ground state among collinear orders", "method": {"name": "r²SCAN", "program": "dft", "known_error": "On metals with no moment on V to Ni or in an f shell in our tests, it told rightly whether a magnet has a net moment or is an antiferromagnet in 4 of 7, gave moments to 7 of 18 that have no magnetic order, and made weak magnets' moments several times too large. Its competing phases and elements may have used any of our builds. Put on one zero, their energies agreed within 0.13 meV per atom in nine of ten, but about one magnetic run in fifty ended in another state."}, "notes": ["The moments are spins alone, and a site's is that within a sphere whose radius is about 0.4 of its atom's shortest bond.", "A label such as Sc1 counts that element's sites, in the structure's order.", "The values with spin–orbit coupling rest on a further run, with no atom moved and the spins started along c. All the others leave it out.", "r²SCAN can give a metal moments that are too large, or that the real one lacks, and can choose the wrong order."], "caution": "Some of these results are doubtful; see the notes after them.", "values": {"magnetic_order": "antiferromagnetic", "kind_of_order_is_decided_in_this_method": false, "net_moment_μB_per_formula_unit": 0.0, "site_moments_μB": {"Sc1": [0.24, -0.24], "Sc4": [0.13, -0.13], "Pt": [0.05, -0.05]}, "with_spin_orbit": {"sizes_of_spin_moments_μB": {"Sc": {"from": 0.02, "to": 0.24}}}, "without_it_on_the_same_k_points": {"sizes_of_spin_moments_μB": {"Sc": {"from": 0.02, "to": 0.23}}}, "list_of_orders": [{"order": "the ground state's order (spins opposed in none of the Sc1–Sc1 pairs at 4.78 Å, all at 5.46 Å and none at 5.55 Å)", "energy_meV_per_magnetic_atom": -1.6}, {"order": "parallel spins", "energy_meV_per_magnetic_atom": 0}, {"order": "spins opposed in none of the Sc1–Sc1 pairs at 4.78 Å, all at 5.46 Å and all at 5.55 Å", "energy_meV_per_magnetic_atom": 3.3}, {"order": "spins opposed in none of the Sc1–Sc1 pairs at 4.78 Å, none at 5.46 Å and all at 5.55 Å", "energy_meV_per_magnetic_atom": 3.6}]}, "structure": {"cell": {"a": 16.156, "b": 4.784, "c": 6.425, "beta": 108.48}, "sites": [["Sc", "4i", 0.0924, 0, 0.4452], ["Sc", "4i", 0.1639, 0, 0.962], ["Sc", "4i", 0.302, 0, 0.6991], ["Sc", "4i", 0.4746, 0, 0.2211], ["Pt", "2a", 0, 0, 0], ["Au", "4i", 0.3172, 0, 0.2932]], "relaxed_in": "r²SCAN", "starting_structure": "a guess, made by putting other elements into a known structure and scaling its cell"}, "ground_state": {"method": "r²SCAN", "program": "dft", "energy_above_hull_meV_per_atom": 26}, "notes_on_the_results": {"notes": ["By their coarse meshes of k-points, the list's energies can be several meV off.", "The magnetic order is undecided, since the lowest states are too close to rank with confidence. One of them has a net moment of 1.8 μB per formula unit, and the values are for another. Spins are parallel out to 4.78 Å, and opposed in all of the Sc1–Sc1 pairs at 5.46 Å and in none at 5.55 Å.", "This is the lowest state found from 13 collinear starts. The list's distances and energies, per magnetic atom, are from rougher runs with fewer k-points, on the structure relaxed from parallel spins. With the full k-points, and relaxed only where that promised a gain, this state lies 2.0 meV per magnetic atom below parallel spins. Relaxing this order promised next to no gain, so its structure is the one to which the parallel start relaxed. The list leaves out further states, from +9.4 up. The atoms that count as magnetic here are half of the Sc."]}}